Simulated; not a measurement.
{"property": "how strain changes a point defect's energies", "host": "β-Ga2O3", "formula": "Ga2O3", "defect": "Ca on a site of Ga paired with Hf on a site of Ga", "symbol": "Ca_Ga–Hf_Ga", "method": "Plane-wave PAW DFT, in a supercell of 170 sites with one k-point away from Γ, Gaussian smearing of 0.01 eV and no symmetry, at 0 K and without vibrations, dispersion or spin–orbit coupling. Each charge starts from its own lowest site, structure and spin, which a search of many sites, rebonded shapes and random moves had found in r²SCAN and HSE06, without strain and with an older build. HSE06 relaxed the atoms to 0.005 eV/Å without strain, and to 0.01 at each strain of the series. DD-r²SCAN, r²SCAN and HSEsol each moved the atoms again, without strain. Each method has its own lattice and elastic constants, and its cutoff's middle is 510 eV in HSE06, 570 eV in DD-r²SCAN, 570 eV in r²SCAN and 570 eV in HSEsol. DD-r²SCAN is a dielectric-dependent global hybrid on r²SCAN, whose 26.5% of exact exchange is the inverse of r²SCAN's optical permittivity. G₀W₀ gives only the slope of the host's gap, on r²SCAN's orbitals and lattice and among 4×2×2 k-points, and warned that its gap or screening isn't converged. Each relaxed cell was searched for lower electronic states, with an open shell's net spin held. A strained one starts from the unstrained structure and magnetic order, so another form may come lower under strain. Dipoles come from the stress less the perfect supercell's, averaged over the defect's own symmetry. Charged formation energies have Kumagai and Oba's correction, with r²SCAN's static permittivity and its slope in the strain. Their dipoles take the band edge's own slope, in place of the program's estimated offset.", "known_error": "Against measurements, and as a share of their mean size, HSE06 missed the volumes of 12 dopants in Si, Ge, GaAs and diamond by 20% on average, the pressure shifts of 16 levels in Si, Ge, GaAs and InP by 19%, and the traceless dipoles of 6 defects in Si and diamond by 26%, with every clear sign right. Most of those levels' shifts are largely the band's own. No other host was checked, and so no oxide or nitride.", "definitions": "Strain and stress are positive in tension. The conventional cell's a lies along x and its b in the plane of x and y, and tensors are listed as xx, yy, zz, yz, xz and xy. The elastic dipole is minus the formation energy's slope in the strain, with the atoms' chemical potentials fixed. The relaxation volume is that energy's slope in the pressure, where 1 Å³ is 6.24 meV/GPa. It's the crystal's change of volume at a fixed number of sites. An atom's listed neighbours are only its nearest, and may leave out bonds that are over about a tenth longer. A charged defect's values depend on where its electrons go, and have the Fermi level tied to the valence band's top unless they name the conduction band. Where a strain splits either edge, dipoles and slopes take its mean, while the series takes the highest valence state and the lowest conduction one. Under biaxial strain the crystal is a film on the named plane with a free face, and under uniaxial stress a bar along the named direction with free sides, both by linear elasticity. The values hold only for the printed form and its copies under the host's symmetry. Any form on an unlike site or along an unlike bond wasn't strained, though it can lie close in energy and have slopes of the other sign.", "notes": ["All the methods share a supercell and k-point that needn't have the host's symmetry. Where an unpaired electron has nearly equal orbitals to choose from, that can pick one or turn the dipole.", "r²SCAN has no value for the charge +1, since its spin was shared out differently.", "At a biaxial strain of -2% in HSE06, the charge +1 may have changed its form, as an atom moved 0.24 Å and its spin moved."], "host_crystal": {"space_group": "C2/m", "a_b_c_Å": {"HSE06": [12.279, 3.042, 5.808], "DD-r²SCAN": [12.163, 3.017, 5.77], "r²SCAN": [12.256, 3.04, 5.809], "HSEsol": [12.166, 3.019, 5.764]}, "β_in_HSE06_degrees": 103.8, "volume_per_atom_Å3": {"HSE06": 10.53, "DD-r²SCAN": 10.28, "r²SCAN": 10.51, "HSEsol": 10.28}, "bulk_modulus_GPa": {"HSE06": 181, "DD-r²SCAN": 197, "r²SCAN": 181, "HSEsol": 190}, "elastic_constants_in_HSE06_GPa": {"C11": 246, "C12": 127, "C13": 135, "C15": -19, "C22": 357, "C23": 81, "C25": 14, "C33": 358, "C35": 8, "C44": 52, "C46": 18, "C55": 76, "C66": 99}, "band_gap_eV": {"HSE06": 4.19, "DD-r²SCAN": 5.74, "r²SCAN": 3.02, "HSEsol": 4.31}, "gap_under_pressure_meV_per_GPa": {"HSE06": 46.3, "DD-r²SCAN": 44.7, "r²SCAN": 45.0, "HSEsol": 44.4, "G₀W₀": 53.8}, "dipole_to_add_per_unit_charge_for_the_conduction_band_in_HSE06_eV": [8.4, 7.8, 9.0, 0.0, -0.6, 0.0]}, "states": [{"charge": 1, "net_spin_μB": 1, "structure_in_HSE06": {"point_group_within_0.04_Å": "1", "in_words": "One Hf has 6 O at 1.96 to 2.16 Å, and lies on a site of Ga, which in the perfect crystal has 6 neighbours at a mean 2.00 Å. One Ca has 6 O at 2.15 to 2.31 Å, and lies on a site of Ga, which in the perfect crystal has 6 neighbours at a mean 2.00 Å. The host's other largest moves are O by 0.43 Å. The largest moments, in μB, are 0.79 on O.", "nearest_atoms_Å": ["Hf 0.00 1.58 0.01", "Ca 0.00 -1.58 -0.01", "O 0.45 0.18 -1.29", "O 0.36 3.19 -1.17", "O -2.02 1.53 -0.34", "O -0.10 0.14 1.54", "O 2.00 1.57 0.72", "O -2.11 -1.49 -0.39", "O -0.14 3.15 1.49", "O -0.09 -3.24 1.52", "O 2.09 -1.52 0.82", "O 0.42 -3.39 -1.35"]}, "Bader_charges_and_volumes_in_HSE06": "Hf +2.76 e and 9.6 Å³; Ca +1.59 e and 10.5 Å³; the perfect host's Ga +2.01 e and 7.7 Å³; the perfect host's O -1.34 e and 12.4 Å³", "elastic_dipole_eV": {"HSE06": [22.1, 27.0, 24.1, -1.7, 2.9, -0.3], "DD-r²SCAN": [24.3, 29.6, 26.3, -1.7, 3.0, -0.4], "HSEsol": [18.6, 25.4, 21.3, -2.2, 2.8, 1.6]}, "relaxation_volume_Å3": {"HSE06": 21.4, "DD-r²SCAN": 21.5, "HSEsol": 18.0}, "relaxation_volume_with_the_Fermi_level_at_the_conduction_band_Å3": {"HSE06": 28.8, "DD-r²SCAN": 28.6, "HSEsol": 25.1}, "slopes_of_the_formation_energy": {"meV_per_%_of_biaxial_strain": {"(0 0 1)": {"HSE06": -349, "DD-r²SCAN": -378, "HSEsol": -308}}, "meV_per_%_of_strain_under_uniaxial_stress": {"[1 0 0]": {"HSE06": -75, "DD-r²SCAN": -82, "HSEsol": -53}}}}, {"charge": 0, "net_spin_μB": 0, "structure_in_HSE06": {"point_group_within_0.1_Å": "1", "in_words": "One Hf has 6 O at 1.96 to 2.16 Å, and lies on a site of Ga, which in the perfect crystal has 6 neighbours at a mean 2.00 Å. One Ca has 6 O at 2.16 to 2.36 Å and 1 Ga at 3.02 Å, and lies on a site of Ga, which in the perfect crystal has 6 neighbours at a mean 2.00 Å. The host's other largest moves are O by 0.35 Å.", "nearest_atoms_Å": ["Hf 0.00 1.58 0.02", "Ca 0.00 -1.58 -0.02", "O 0.46 0.21 -1.29", "O 0.35 3.20 -1.16", "O -2.02 1.55 -0.33", "O -0.10 0.16 1.56", "O 2.00 1.60 0.73", "O -0.13 3.16 1.49", "O -2.13 -1.48 -0.35", "O 0.50 -3.31 -1.23", "O -0.10 -3.21 1.55", "O 2.09 -1.48 0.86", "Ga 0.04 -4.61 0.06"]}, "Bader_charges_and_volumes_in_HSE06": "Hf +2.75 e and 9.6 Å³; Ca +1.58 e and 10.3 Å³", "elastic_dipole_eV": {"HSE06": [21.8, 26.0, 22.4, -0.2, 1.3, -0.2], "DD-r²SCAN": [23.5, 28.3, 24.5, -0.2, 1.2, -0.3], "r²SCAN": [21.4, 25.7, 22.1, -0.1, 1.0, -0.2], "HSEsol": [22.0, 26.5, 23.0, -0.1, 1.0, -0.2]}, "relaxation_volume_Å3": {"HSE06": 20.6, "DD-r²SCAN": 20.5, "r²SCAN": 20.2, "HSEsol": 19.9}, "slopes_of_the_formation_energy": {"meV_per_%_of_biaxial_strain": {"(0 0 1)": {"HSE06": -344, "DD-r²SCAN": -366, "r²SCAN": -334, "HSEsol": -339}}, "meV_per_%_of_strain_under_uniaxial_stress": {"[1 0 0]": {"HSE06": -74, "DD-r²SCAN": -78, "r²SCAN": -70, "HSEsol": -72}}}}], "levels": [{"transition": "(+1/0)", "above_the_valence_band_eV": {"HSE06": 0.5, "DD-r²SCAN": 1.25, "HSEsol": 0.47}, "growth_of_its_distance_from_the_valence_band_meV_per_GPa": {"HSE06": -5, "DD-r²SCAN": -6, "HSEsol": 12}, "growth_of_its_distance_from_the_conduction_band_meV_per_GPa": {"HSE06": 51, "DD-r²SCAN": 51, "HSEsol": 33}}], "agreement_of_the_methods": "Each of the defect's volumes and slopes has 3 to 4 methods. Of the 9 that aren't close to zero, they differ on the sign of 1 (the shift of (+1/0) from the valence band), and their range is a median 16% of the largest size. They differ on the order of the charges' volumes.", "series_in_HSE06": {"hydrostatic_pressure": {"volume_change_%": [-1.5, 0.0, 1.5], "pressure_GPa": [2.8, 0.0, -2.63], "band_gap_eV": [4.316, 4.19, 4.065], "charge_+1": {"change_in_formation_energy_meV": [347, 0, -360], "the_same_at_the_conduction_band_meV": [473, 0, -485], "mean_distance_from_Hf_to_its_6_nearest_O_Å": [2.066, 2.072, 2.079], "mean_distance_from_Ca_to_its_6_nearest_O_Å": [2.248, 2.249, 2.259]}, "charge_0": {"change_in_formation_energy_meV": [351, 0, -345], "mean_distance_from_Hf_to_its_6_nearest_O_Å": [2.065, 2.071, 2.078], "mean_distance_from_Ca_to_its_6_nearest_O_Å": [2.232, 2.243, 2.255]}, "(+1/0)_above_the_valence_band_eV": [0.502, 0.498, 0.514]}, "biaxial_strain_on_(0 0 1)": {"strain_%": [-2.0, -1.0, 0.0, 1.0, 2.0], "stress_GPa": [-7.17, -3.62, 0.0, 3.62, 7.17], "volume_change_per_unit_strain": 1.39, "band_gap_eV": [4.386, 4.293, 4.19, 4.038, 3.861], "rise_of_the_valence_top_beyond_its_mean_slope_meV": [-2, -1, 0, 41, 98], "charge_+1": {"change_in_formation_energy_meV": [636, 341, 0, -308, -602], "the_same_at_the_conduction_band_meV": [832, 443, 0, -460, -931], "mean_distance_from_Hf_to_its_6_nearest_O_Å": [2.062, 2.067, 2.072, 2.078, 2.084], "mean_distance_from_Ca_to_its_6_nearest_O_Å": [2.238, 2.239, 2.249, 2.26, 2.271]}, "charge_0": {"change_in_formation_energy_meV": [668, 340, 0, -345, -692], "mean_distance_from_Hf_to_its_6_nearest_O_Å": [2.061, 2.066, 2.071, 2.077, 2.083], "mean_distance_from_Ca_to_its_6_nearest_O_Å": [2.221, 2.232, 2.243, 2.255, 2.268]}, "(+1/0)_above_the_valence_band_eV": [0.53, 0.497, 0.498, 0.461, 0.409]}, "uniaxial_stress_along_[1 0 0]": {"strain_%": [-1.0, 0.0, 1.0], "stress_GPa": [-1.6, 0.0, 1.59], "volume_change_per_unit_strain": 0.39, "band_gap_eV": [4.221, 4.19, 4.157], "charge_+1": {"change_in_formation_energy_meV": [74, 0, -70], "the_same_at_the_conduction_band_meV": [105, 0, -103], "mean_distance_from_Hf_to_its_6_nearest_O_Å": [2.071, 2.072, 2.074], "mean_distance_from_Ca_to_its_6_nearest_O_Å": [2.247, 2.249, 2.25]}, "charge_0": {"change_in_formation_energy_meV": [74, 0, -73], "mean_distance_from_Hf_to_its_6_nearest_O_Å": [2.07, 2.071, 2.073], "mean_distance_from_Ca_to_its_6_nearest_O_Å": [2.241, 2.243, 2.245]}, "(+1/0)_above_the_valence_band_eV": [0.499, 0.498, 0.496]}}, "run_times": ["HSE06 relaxation and search for lower states of the perfect supercell, in the DFT code (170 atoms): 29 s on one H200.", "HSE06 relaxation and search for lower states, in the DFT code, 3 runs (170 atoms): 32 to 51 s each on one H100.", "HSE06 relaxations and searches for lower states under strain of the perfect supercell, in the DFT code, 2 runs (170 atoms): 53 to 57 s each on one H200.", "HSE06 relaxations and searches for lower states under strain of the perfect supercell, in the DFT code (170 atoms): 91 s on one H100.", "HSE06 relaxations and searches for lower states under strain, in the DFT code, 2 runs (170 atoms): 200 to 309 s each on one H100.", "DD-r²SCAN relaxation and search for lower states of the perfect supercell, in the DFT code (170 atoms): 42 s on one H200.", "DD-r²SCAN relaxation and search for lower states, in the DFT code, 2 runs (170 atoms): 47 to 70 s each on one H100.", "r²SCAN relaxation and search for lower states of the perfect supercell, in the DFT code (170 atoms): 139 s on 8 vCPUs (AMD EPYC).", "r²SCAN relaxation and search for lower states, in the DFT code, 2 runs (170 atoms): 254 to 728 s each on 8 vCPUs (AMD EPYC 9755).", "HSEsol relaxation and search for lower states of the perfect supercell, in the DFT code (170 atoms): 41 s on one H100.", "HSEsol relaxation and search for lower states, in the DFT code, 2 runs (170 atoms): 45 to 78 s each on one H100."]}